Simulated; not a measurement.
{"formula": "Ti4PdSi", "space_group": "P4/mcc", "property": "orbital make-up of the electronic states", "method": {"name": "r²SCAN, with Löwdin's projections of the states", "program": "our DFT code", "known_error": "In our tests on 61 crystals, our DFT code and VASP agreed within 0.05 eV on a centre and 1 point on a share nine times in ten, but another choice of orbitals often changes a share by 10 to 60% of itself, and typically moves a centre by 0.1 eV, or by 0.3 for an early metal's d and 0.7 for a metal's p."}, "notes": ["Our DFT code projects the states on free atoms' orbitals, made orthogonal by Löwdin's method, and our own script averages over energy, so counts and shares are approximate.", "A shell's centre is the mean energy of the middle 80% of its filled states, over all its element's atoms, and its marks are the means around their 10% and 90% points. Its count includes its share of the bonds, so a formally empty shell has one too.", "Energies are from the Fermi level, and states are counted down to −12 eV, or −17 for Ti 3d and Si 3p. A shell may have gaps between its marks, so its centre is a mean and needn't be a level. Weight in a distant band can pull a mark far out, and the centre too.", "Densities of states are of both spins, and are converged to about 5%, except beside narrow peaks and in dips. Those at the Fermi level are averaged over about 0.1 eV, so beside a steep edge they take in its tail.", "The rest of the states lies in shells that aren't named, such as most elements' outer s, or in no orbital, as between the atoms. Most metals' empty p shells aren't projected on, so their neighbours' counts and shares take in part of that weight.", "The remaining notes are on the crystal's structure and ground state.", "r²SCAN can give a metal moments that are too large, or that the real one lacks, and can choose the wrong order."], "values": {"filled_shells": {"Ti 3d": {"electrons_per_atom": 2.9, "centre_eV": -1.31, "lower_mark_eV": -4.0, "upper_mark_eV": -0.3}, "Pd 4d": {"electrons_per_atom": 9.2, "centre_eV": -4.19, "lower_mark_eV": -5.4, "upper_mark_eV": -2.6}, "Si 3p": {"electrons_per_atom": 3.2, "centre_eV": -3.39, "lower_mark_eV": -6.9, "upper_mark_eV": -1.3}}, "states_at_the_fermi_level_per_eV_per_atom": 0.63, "mean_states_per_eV_per_atom_in_ranges_from_the_fermi_level": {"−1.5 to 0 eV": 1.05, "−0.3 to 0 eV": 0.83, "0 to 0.3 eV": 0.67, "0 to 1.5 eV": 0.95}, "shares_at_the_fermi_level_percent": {"Ti 3d": 82, "Pd 4d": 4, "Si 3p": 2, "the rest": 12}, "states_at_the_fermi_level_per_eV_per_atom_of_its_element": {"Ti 3d": 0.78, "Pd 4d": 0.13, "Si 3p": 0.085}}, "structure": {"cell": {"a": 6.193, "c": 5.09}, "sites": [["Ti", "8m", 0.1613, 0.3499, 0], ["Pd", "2a", 0, 0, 0.25], ["Si", "2c", 0.5, 0.5, 0.25]], "relaxed_in": "r²SCAN", "starting_structure": "a guess, made by putting other elements into a known structure and scaling its cell"}, "ground_state": {"method": "r²SCAN", "program": "our DFT code", "energy_above_hull_meV_per_atom": 90, "magnetic_order": "antiferromagnetic"}, "notes_on_the_results": {"notes": ["Within 1.5 eV of the Fermi level the density of states, per eV and atom and averaged over about 0.1 eV, is highest (1.62) at −0.50 eV. It stays above half of that from −1.08 to −0.12 eV. Within 1.5 eV of the Fermi level it is lowest (0.56) at −1.45 eV."]}, "run_times": {"this_property": ["Our DFT code, r²SCAN single point with density of states (12 atoms, 252 k-points, 1,573-point k-mesh for the density of states, spin-polarised): 57 s on 16 vCPUs (AMD EPYC)."]}}